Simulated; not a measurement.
{"title": "Ordered monolayers of R–PO(OH)₂ (R = octyl) on bare β-Mo₂N(001), with an N-rich top layer", "method": "Plane-wave PAW DFT in VASP 6.6.1, at 0 K with no vibrations. rev-vdW-DF2 relaxed the structures, and r²SCAN+rVV10, optB88-vdW and BEEF-vdW are single points on those. The three vdW-DFs use VASP's recommended PAW datasets at 500 eV, and r²SCAN+rVV10 harder ones at 600 eV. The single points have real-space projectors, a dipole correction and on a metal a finer mesh of k-points than the relaxations. Smearing is Gaussian, of 0.15 eV on a metal and otherwise 0.03, and energies are extrapolated to none. At each density, rigid molecules with extended chains were packed from random starts, the learned potential PET-MAD-S with D3 relaxed and varied the best of those, and DFT relaxed the lowest few. The free molecule is the lowest of up to four conformers, with its chain extended. A second search on the potential began from the lowest arrangements of the heads and their protons that it had found with ethyl tails.", "known_errors": "This kind of calculation missed our marks against measured monolayers, each of which was compared at its measured density, or else at the one with the lowest energy per molecule. For 33 layers the change of work function was off by 0.5 to 0.6 eV (69 to 87%, by the functional), mostly too negative, which is about as poor as guessing one value. Only 8 of those were measured from a clean face, and there rev-vdW-DF2 was off by 0.4 eV (56%). The tilts of 22 were off by 23° (109%), mostly too large. The thicknesses of 13 were off by 18%, and the densities of 18 by 19%, both mostly too small. The energies are unchecked. A second, harder search of 55 random layers found a packing over 0.1 eV lower for 3 of them, by up to 0.3 eV (16%). It moved their changes of work function, which depend strongly on the packing, by about 0.14 eV (12%) on average, and by up to 1.6 eV. Finer k-points moved 16 layers' energies by at most 0.02 eV (0.3% on average). The layer is a perfect crystal with at most three molecules in its cell, on a flat face. So small a cell can space the heads unevenly, which overstates a layer's crowding. A real layer has disordered chains, domains and pinholes, and may rebuild the face, as thiolates do on Cu, Ag and Au by binding adatoms. The search started from the stated form of the head, with acidic protons free to move, so another form may be lower. No barrier to forming the layer, or to its falling apart, was calculated. The energies leave out the entropy that a gas loses on binding, and any solvent, so they don't by themselves say which density forms. ", "face": {"name": "bare β-Mo₂N(001), with an N-rich top layer", "made": "The slab was cut from the bulk crystal, with 4 atomic layers. The lowest 2 are held at the bulk's places. A wide search with a learned potential then found this form, in which the second layer's N have moved up into the top one. In rev-vdW-DF2, in our DFT code and a larger cell, it's 1.7 eV per nm² lower than the relaxed cut. It keeps the lattice constants of r²SCAN+rVV10, and was relaxed again in each layer's own cell.", "caveat": "In r²SCAN+rVV10 this slab can have weak magnetic moments, which may be an artefact of the functional. The values here are with no spin. A layer may bind the face as it was cut so much more strongly as to undo this form, which the search didn't try."}, "molecule": {"formula": "C₈H₁₉O₃P", "smiles": "OP(=O)(O)CCCCCCCC", "R": "octyl"}, "equation": "R–PO(OH)₂ → RPO₃H* + ½ H₂", "notation": "* marks what is on the face, and a negative energy is downhill from the clean face and the gas. A tilt is from the face's normal, and the thickness runs from the clean face's highest atom to each molecule's highest, both other than H, and is averaged over the cell's molecules. The change of work function is that of the vacuum level over the face, against that under the slab.", "layers": [{"molecules_per_nm²": 3.69, "area_per_molecule_Å²": 27.1, "molecules_in_the_cell": 2, "k_points": "5×7", "energy_of_the_equation_per_molecule_eV": {"rev-vdW-DF2": -3.38, "r²SCAN+rVV10": -3.68, "optB88-vdW": -3.75, "BEEF-vdW": -2.83}, "energy_per_area_in_rev-vdW-DF2_eV_per_nm²": -12.5, "change_of_work_function_eV": {"rev-vdW-DF2": -0.41, "r²SCAN+rVV10": -0.2, "optB88-vdW": -0.36, "BEEF-vdW": -0.24}, "work_function_of_the_clean_slab_eV": {"rev-vdW-DF2": 4.0, "r²SCAN+rVV10": 3.64, "optB88-vdW": 4.01, "BEEF-vdW": 3.96}, "tilt_of_each_tail_degrees": [44, 51], "thickness_Å": 10.1, "gauche_bonds_within_the_cell's_tails": 0, "each_molecule's_bonds_to_the_face_Å": ["O–Mo 2.12, O–Mo 2.22", "O–Mo 2.10, O–Mo 2.20"], "packings_relaxed_with_the_potential": 239, "DFT's_other_packings_above_it_eV_per_molecule": [0.07, 0.17, 0.24]}], "structure_of_one_layer": {"molecules_per_nm²": 3.69, "cell_Å": [[-3.004, 9.011, 0.0], [-6.007, 0.0, 0.0], [0.0, 0.0, 42.0]], "atoms_Å": ["Mo -6.01 3.00 1.00 held", "N -1.50 1.50 1.11 held", "Mo 0.00 0.00 1.22 held", "Mo -4.51 1.50 2.97 held", "N -3.00 0.00 3.09 held", "Mo -7.51 7.51 3.20 held", "Mo -2.98 9.01 5.06", "Mo -3.03 6.03 5.15", "Mo -7.51 7.40 7.03", "N -5.91 6.00 7.11", "Mo -4.53 7.63 7.01", "N -6.05 3.03 7.21", "Mo -3.00 0.00 1.00 held", "N -7.51 7.51 1.11 held", "Mo -6.01 6.01 1.22 held", "Mo -4.51 7.51 2.97 held", "N -3.00 6.01 3.09 held", "Mo -4.51 4.51 3.20 held", "Mo -5.98 6.02 5.08", "Mo -6.04 3.02 5.14", "Mo -4.50 4.43 6.98", "N -2.96 3.00 7.12", "Mo -7.53 4.60 7.01", "N -6.12 9.04 7.20", "Mo -3.00 6.01 1.00 held", "N -4.51 4.51 1.11 held", "Mo -3.00 3.00 1.22 held", "Mo -1.50 4.51 2.97 held", "N -6.01 3.00 3.09 held", "Mo -1.50 1.50 3.20 held", "Mo -3.00 3.01 5.08", "Mo -6.03 9.00 5.14", "Mo -1.48 1.43 7.00", "N 0.09 -0.00 7.09", "Mo -4.54 1.59 6.98", "N -3.12 6.02 7.20", "O -7.50 7.23 9.25", "P -7.80 5.88 9.98", "O -7.48 4.65 9.13", "O -9.32 5.90 10.43", "C -6.84 5.72 11.49", "C -7.00 6.82 12.55", "C -5.93 6.73 13.63", "C -5.84 7.99 14.50", "C -4.66 7.96 15.48", "C -4.46 9.27 16.24", "C -3.23 9.26 17.15", "C -2.99 10.59 17.87", "H -9.85 6.63 9.94", "H -5.79 5.63 11.17", "H -7.11 4.73 11.91", "H -8.01 6.77 13.00", "H -6.92 7.81 12.06", "H -4.94 6.57 13.15", "H -6.10 5.84 14.27", "H -6.78 8.14 15.05", "H -5.74 8.88 13.84", "H -4.79 7.13 16.19", "H -3.73 7.73 14.91", "H -4.37 10.10 15.52", "H -5.36 9.49 16.85", "H -2.34 9.02 16.53", "H -3.32 8.45 17.89", "H -2.10 10.55 18.51", "H -3.85 10.85 18.51", "H -2.86 11.42 17.15", "O -4.37 10.39 9.10", "P -4.77 9.17 9.92", "O -4.53 7.80 9.21", "O -6.31 9.25 10.31", "C -3.77 9.21 11.42", "C -3.54 10.61 12.00", "C -2.41 10.58 13.04", "C -2.06 11.95 13.61", "C -0.91 11.88 14.61", "C -0.53 13.22 15.24", "C 0.64 13.11 16.21", "C 1.03 14.45 16.85", "H -6.83 8.46 9.90", "H -2.80 8.79 11.10", "H -4.20 8.51 12.16", "H -4.48 11.00 12.45", "H -3.28 11.30 11.18", "H -1.52 10.15 12.55", "H -2.68 9.89 13.86", "H -2.95 12.39 14.10", "H -1.79 12.63 12.78", "H -1.16 11.16 15.41", "H -0.02 11.46 14.10", "H -0.28 13.95 14.44", "H -1.41 13.64 15.77", "H 1.51 12.69 15.67", "H 0.40 12.38 17.00", "H 1.90 14.34 17.52", "H 0.20 14.85 17.46", "H 1.28 15.20 16.09"]}, "run_times": ["rev-vdW-DF2 relaxation of a molecule in VASP, with the learned potential PET-MAD-S choosing the steps, 4 runs (31 atoms): 406 to 775 s each on 32 vCPUs (AMD EPYC).", "single points of a molecule in VASP, in rev-vdW-DF2, optB88-vdW, BEEF-vdW (31 atoms): 419 s on 32 vCPUs (AMD EPYC).", "single points of a molecule in VASP, in r²SCAN+rVV10 (31 atoms): 472 s on 32 vCPUs (AMD EPYC).", "rev-vdW-DF2 relaxation of a molecule in VASP, with the learned potential PET-MAD-S choosing the steps (2 atoms): 160 s on 8 vCPUs (AMD EPYC).", "single points of a molecule in VASP, in rev-vdW-DF2, optB88-vdW, BEEF-vdW (2 atoms): 206 s on 8 vCPUs (AMD EPYC).", "single points of a molecule in VASP, in r²SCAN+rVV10 (2 atoms): 183 s on 8 vCPUs (AMD EPYC).", "search over packings with the learned potential PET-MAD-S and D3, 6 runs (60 to 96 atoms): 456 to 1,336 s each on 32 vCPUs (AMD EPYC, Intel Xeon).", "rev-vdW-DF2 relaxation in VASP, with the learned potential PET-MAD-S choosing the steps, 4 runs (96 atoms): 2,890 to 5,906 s each on 32 vCPUs (AMD EPYC).", "rev-vdW-DF2 relaxation in VASP, with the learned potential PET-MAD-S choosing the steps, 2 runs (36 atoms): 2,293 to 5,160 s each on 16 vCPUs (Intel Xeon).", "single points in VASP, in rev-vdW-DF2, optB88-vdW, BEEF-vdW (96 atoms): 5,669 s on 32 vCPUs (AMD EPYC).", "single points in VASP, in r²SCAN+rVV10, 2 runs (36 to 96 atoms): 5,142 to 7,957 s each on 32 vCPUs (AMD EPYC, Intel Xeon).", "single points in VASP, in rev-vdW-DF2, with spin (96 atoms): 2,322 s on 32 vCPUs (AMD EPYC).", "single points in VASP, in rev-vdW-DF2, optB88-vdW, BEEF-vdW (36 atoms): 4,713 s on 16 vCPUs (Intel Xeon)."]}